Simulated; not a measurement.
{"formula": "Eu3P6O6N8", "space_group": "P-3", "property": "effective masses", "method": {"name": "r²SCAN without spin–orbit coupling or phonons, as the bare bands' conductivity masses, averaged over each edge's carriers at 300 K", "program": "The DFT code and BoltzTraP2 26.3.1"}, "notes": ["A carrier's mass is the harmonic mean over directions.", "The distance to the next band is the least at one k-point, among the states within 0.1 eV of the edge.", "A density-of-states mass is that of one band with both spins which would hold as many carriers.", "Spin–orbit coupling on its heavy atoms can change the masses markedly.", "The moments are held in their order, which a real crystal may have lost at 300 K. Another order, even of nearly the same energy, can halve or double a heavy mass.", "Values are capped at 50 mₑ. A heavier mass is only rough, and the interpolation's noise can make it far too light.", "r²SCAN puts europium's filled 4f states too high, so the holes here may be theirs where a real crystal's aren't.", "The remaining notes are on the crystal's structure and ground state.", "r²SCAN can make the volume of a compound of divalent Eu 5% too small.", "r²SCAN puts europium's filled 4f states too high, so the real gap may be much wider than r²SCAN's.", "r²SCAN can choose the wrong magnetic order, or give one to a crystal that really has none."], "caution": "Some of these results are doubtful; see the notes after them.", "values": {"electron_mass_mₑ": 0.91, "electron_masses_by_direction_mₑ": {"in the ab plane": 1.0, "along c": 0.77}, "electron_density_of_states_mass_mₑ": 0.53, "effective_density_of_conduction_states_at_300_K_per_cm3": 9.8e+18, "conduction_bottom_at": "Γ", "distance_to_the_next_conduction_band_of_its_spin_eV": 0.56, "distance_to_the_conduction_bottom_of_the_other_spin_eV": 0.42, "hole_mass_mₑ": "over 50", "hole_masses_by_direction_mₑ": {"in the ab plane": "over 50", "along c": "over 50"}, "hole_density_of_states_mass_mₑ": 19, "effective_density_of_valence_states_at_300_K_per_cm3": 2.1e+21, "valence_top_at": "A", "distance_to_the_next_valence_band_of_its_spin_eV": 0.04, "distance_to_the_valence_top_of_the_other_spin_eV": "over 3"}, "structure": {"cell": {"a": 7.306, "c": 6.002}, "sites": [["Eu", "1a", 0, 0, 0], ["Eu", "2d", "1/3", "2/3", 0.1183], ["P", "6g", 0.1762, 0.3982, 0.6107], ["O", "6g", 0.0739, 0.365, 0.8401], ["N", "2d", "1/3", "2/3", 0.5791], ["N", "6g", 0.028, 0.3302, 0.393]], "relaxed_in": "r²SCAN", "starting_structure": "a guess, made by putting other elements into another crystal's structure, and relaxing or resizing it with learned potentials"}, "ground_state": {"method": "r²SCAN", "program": "dft", "energy_above_hull_meV_per_atom": 0, "magnetic_order": "ferromagnetic", "kind_of_order_is_decided_in_this_method": false}, "notes_on_the_results": {"notes": ["Holes, whose edge lies at A: 1100 mₑ in the ab plane and 93 along c, with a harmonic mean of 240. Their density-of-states mass, that of one band with both spins which would hold as many carriers as all their valleys do, is 19.1 mₑ. At the edge's own wavevector, the next band of its spin lies 0.07 eV lower. Among the states within 0.1 eV of the edge, that vertical distance falls to about 0.04 eV. The other spin's edge lies about 3.50 eV lower.", "The gap of these bands, 1.32 eV, is well under HSE06's, 3.59, so their edges may be other states than the real ones, or have other shapes.", "The remaining notes are on the crystal's structure and ground state.", "The magnetic order is undecided, since the lowest states are too close to rank with confidence.", "The gap depends on the order: in r²SCAN and on the same k-points, another state, with opposed spins and no net moment, has a gap that is 0.12 eV wider."], "on_the_method": {"known_error": "We have no test on magnets or on bands as narrow as its holes', whose masses depend strongly on the functional, and whose real carriers often hop as small polarons."}}, "run_times": {"this_property": ["r²SCAN single point with band energies, 5 runs (23 atoms, 180 k-points, spin-polarised): from 51 s (bands at 44 k-points) to 2.8 min (bands at 320 k-points) on 16 vCPUs, summing to 8.3 min.", "BoltzTraP2, band interpolation and Boltzmann transport (23 atoms, 23 bands, 264 irreducible k-points): 15 s on 4 vCPUs (AMD EPYC).", "Together these used 2.2 vCPU-hours."]}}